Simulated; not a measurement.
{"formula": "Ba4Se3S", "space_group": "R-3m", "property": "band gap", "method": {"name": "HSE06, without phonons or spin–orbit coupling, but for the values that name the coupling", "program": "dft", "known_error": "In our tests on 150 semiconductors to which it gave 1 to 4 eV, HSE06 missed the measured gap by 0.3 eV on average, and was up to about 1 eV too narrow in ionic ones."}, "notes": ["The change that spin–orbit coupling makes to the gap is from HSE06 made self-consistent with it.", "In our tests on 16 gaps under 4 eV, HSE06 with the coupling was 0.2 eV narrower than measured on average, and it can be 1 eV narrower in an ionic crystal.", "Coordinates of k are in the reciprocal axes of the conventional cell."], "structure": {"cell": {"a": 4.633, "c": 45.418}, "sites": [["Ba", "6c", 0, 0, 0.127], ["Ba", "6c", 0, 0, 0.3757], ["Se", "3a", 0, 0, 0], ["Se", "6c", 0, 0, 0.2487], ["S", "3b", 0, 0, 0.5]], "relaxed_in": "r²SCAN+rVV10", "starting_structure": "a guess, made by putting other elements into another crystal's structure, and relaxing or resizing it with learned potentials"}, "values": {"band_gap_eV": 2.84, "gap_type": "indirect", "valence_top_at": "Γ", "conduction_bottom_at": "zone-boundary point k = (0, 0.5, 1)", "least_direct_gap_eV": 3.06, "least_direct_gap_at": "zone-boundary point k = (0, 0.5, 1)", "band_gap_with_spin_orbit_eV": 2.7, "least_direct_gap_with_spin_orbit_eV": 2.91}, "ground_state": {"method": "r²SCAN+rVV10", "program": "dft", "energy_above_hull_meV_per_atom": 3, "band_gap_eV": 2.32, "magnetic_order": "none"}, "run_times": {"this_property": ["HSE06 single point with band energies (8 atoms, 49 k-points, bands at 3 k-points): 19 s on 16 vCPUs (AMD EPYC).", "r²SCAN+SOC single point with band energies (8 atoms, 25 k-points, with a search for the band edges over many further k-points): 11 s on 16 vCPUs (AMD EPYC).", "HSE06+SOC single point with band energies (8 atoms, 49 k-points, bands at 1 k-point): 96 s on 32 vCPUs (AMD EPYC).", "r²SCAN single point, 2 runs (8 atoms): 6 s (49 k-points) and 10 s (128 k-points) on 4 vCPUs (AMD EPYC).", "r²SCAN single point with band energies, 2 runs (8 atoms, 49 k-points): 8 s (bands at 9 k-points) and 12 s (bands at 35 k-points) on 4 vCPUs (AMD EPYC).", "Together these used 62 vCPU-minutes."]}}